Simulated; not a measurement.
{"material": "P-62m Pt₂Ge(10-11) on Immm RbO(011)", "family": "metals on semiconductors and insulators", "design": {"substrate": "RbO", "film": "Pt2Ge", "fit": 1}, "method": "One abrupt interface between two stoichiometric slabs in vacuum, at 0 K, with the film strained to the substrate. Indices are on the axes of each space group's standard setting. Each crystal was relaxed beforehand in r²SCAN+rVV10 in VASP. The learned potential PET-MAD ranked its faces and endings, and with D3 chose the arrangement, and but for magnetic metals and some other magnets set the film's thinning and inner displacements and each slab's far face, which DFT holds as they are. r²SCAN+rVV10 in our DFT code (PAW, 480 eV, dipole correction) relaxed up to 6 Å on each side of the interface, and the same atoms of each slab alone, for up to three pairs of endings. The values are those of the pair with the highest work of separation less the cost of its two cuts, which is the potential's less what the bare slabs gain in DFT. Band edges are those of the unstrained bulk crystals in HSE06, plus any spin–orbit shift from r²SCAN in VASP, lined up by the atoms' potentials in each slab's middle, and followed to the interface along any field there.", "check_against_measurements": {"summary": "The barriers were compared with published measurements on 249 pairs, whatever face was measured and with a pair's two barriers related by its measured gap, and were 0.45 eV off for electrons and 0.53 for holes (root mean square), with the largest misses on wide gaps. Their differences between two substrates under one metal beat predicting none, though for electrons only narrowly without the gaps of over 5 eV, but those between two metals on one substrate didn't: they were 0.44 eV off against 0.38, though 70% of those measured at 0.2 eV or more had the right sign. The works were compared with those of 62 pairs, mostly from liquid drops on ceramics or glass and then raised by 28% (the median by which the solid metals' calculated surface energies exceed their liquids' measured surface tensions), and were 0.76 J/m² too high on average, most of all on nitrides, SiC and diamond, and their differences were worse than predicting none (1.04 against 0.54 J/m²). The dipole is unchecked. Where two metals' barriers were calculated to differ by 0.65 eV or more, the measured difference was typically a third of that, so a ranking of metals is the calculation's, and may not hold in real contacts. The 25 electron barriers that were calculated at 0.6 eV or less, with 1.5 eV or more for holes, were 0.5 eV too low on average. About a fifth of the library was added after this comparison: most of its magnets, ordered alloys and semimetals, every crystal of over 24 atoms, and those with Pr, Nd or a noble gas. Eleven electron barriers with those metals, seven of them Cr's, were then 0.77 eV off, or 0.43 without Cr on BN, which was 2.2 eV too low. Three more were stopped unfinished.", "properties": {"electron barrier": {"bar": "missed, with an error in a change of substrate of 0.63 eV, against a bar of 0.40 and 1.31 for predicting no change", "least_change_taken_as_resolved": "0.65 eV"}, "hole barrier": {"bar": "missed, with an error in a change of substrate of 0.80 eV, against a bar of 0.40 and 1.71 for predicting no change", "least_change_taken_as_resolved": "0.8 eV"}}, "failed": {"a barrier's change between two metals on one substrate": "an error of 0.44 eV, against a bar of 0.40 and 0.38 for predicting no change", "work of separation": "an error in a change of 1.04 J/m², against a bar of 0.45 and 0.54 for predicting no change"}}, "known_limit": "Against measurements of liquid metals on crystals with a gap, this method's works of separation did worse than predicting no change. They are those of ideal, clean faces, and can be many times the measured ones, above all on diamond, SiC and nitrides. Our DFT code often warns that a k-mesh, which is shifted off Γ, lacks the crystal's symmetry. For 107 bulk crystals with that warning, the HSE06 gaps were within 0.1 eV of VASP's. Its effect on the slabs is untested.", "warnings": ["Nothing tests whether the two crystals would react, or whether this interface could be grown. Other faces, endings or oxygen contents can give very different values."], "caution": "Some of these results are doubtful; see the notes after them.", "substrate": {"formula": "RbO", "space_group": "Immm", "lattice_lengths_A": [4.14, 5.951, 7.025], "face": "(011)", "cells_in_the_ending": 1, "outer_planes_before_relaxing": "Rb, O at 0.5 Å, O at 1.7 Å, Rb at 2.2 Å", "hse06_gap_eV": 3.5, "r2scan_rvv10_gap_without_spin_orbit_coupling_eV": 2.21, "spin_orbit_coupling_included": true, "bare_ionisation_energy_eV": 2.63, "bare_electron_affinity_eV": -0.87}, "film": {"formula": "Pt2Ge", "space_group": "P-62m", "lattice_lengths_A": [6.712, 6.712, 3.548], "face": "(10-11)", "cells_in_the_ending": 1, "outer_planes_before_relaxing": "Pt, Pt at 0.4 Å, PtGe at 0.9 Å, PtGe at 1.5 Å", "note": "The lattice lengths are the unstrained crystal's, and the bare levels the strained film's.", "bare_work_function_eV": 4.98}, "fit": "2 cells of Pt₂Ge(10-11) on 5 of RbO(011), with [2-1-1-3] along [31-1], in 95.3 Å² and 152 atoms; the film is strained by +4.3% and −0.1% in the plane and −3.0% along its normal", "values": {"electron_barrier_eV": 2.62, "hole_barrier_eV": 0.88, "work_of_separation_J_per_m2": 0.63, "shortest_distance_across_A": 2.1, "interface_dipole_eV": 3.23}, "standard_errors": {}, "definitions": {"electron_barrier_eV": "The substrate's conduction edge less the Fermi level.", "hole_barrier_eV": "The Fermi level less the substrate's valence edge.", "work_of_separation_J_per_m2": "The energy to part the interface into two relaxed slabs, with the film still strained.", "shortest_distance_across_A": "The shortest distance between an atom of the substrate and one of the film.", "interface_dipole_eV": "How far joining raises the film's levels against the substrate's, from where a common vacuum level puts them."}, "search": ["the learned potential PET-MAD, with D3's dispersion, relaxed 32 placings of 2 pairs of endings, and has a work of separation of 0.66 J/m² for this one", "RbO ends, before relaxing and in one cell of its face, in Rb, O at 0.5 Å, O at 1.7 Å, Rb at 2.2 Å", "Pt₂Ge ends, before relaxing and in one cell of its face, in Pt, Pt at 0.4 Å, PtGe at 0.9 Å, PtGe at 1.5 Å"], "other_endings": ["in the same DFT with Pt₂Ge ending in Pt, PtGe at 0.6 Å, PtGe at 1.1 Å, PtGe at 1.7 Å, which ranks 0.03 J/m² behind: electron barrier 2.61 eV, hole barrier 0.89 eV, dipole +3.31 eV and work of separation 0.60 J/m² (its joined cell's furthest atom, of Ge, moved 0.77 Å)"], "bonding": "shortest distance across 2.10 Å (Pt–O, the film's atom first); contacts within 1.17 times their covalent radii and 0.7 Å of both atoms' shortest: Pt–O 1.0 per nm² at 2.10 Å, Pt–Rb 10.5 per nm² at 3.27–3.86 Å, Ge–Rb 7.3 per nm² at 3.51–3.93 Å", "structure": {"cell_A": [[-6.21, -4.603, 0.0], [8.28, -9.207, 0.0], [0.0, 0.0, 43.2]], "symbols": "Rb O O Rb Rb O O Rb Rb O O Rb Rb O O Rb Rb O O Rb Rb O O Rb Rb O O Rb Rb O O Rb Rb O O Rb Rb O O Rb Rb O O Rb Rb O O Rb Rb O O Rb Rb O O Rb Rb O O Rb Rb O O Rb Rb O O Rb Rb O O Rb Rb O O Rb Rb O O Rb Pt Pt Ge Pt Ge Ge Pt Pt Pt Pt Pt Ge Pt Ge Ge Pt Pt Pt Pt Pt Ge Pt Ge Ge Pt Pt Pt Pt Pt Ge Pt Ge Ge Pt Pt Pt Pt Pt Ge Pt Ge Ge Pt Pt Pt Pt Pt Ge Pt Ge Ge Pt Pt Pt Pt Pt Ge Pt Ge Ge Pt Pt Pt Pt Pt Ge Pt Ge Ge Pt Pt Pt", "substrate_atoms": 80, "positions_from_the_learned_potential_A": [[-0.01, -7.58, 6.98], [-0.02, -4.75, 7.53], [2.05, -8.37, 8.68], [2.06, -5.56, 9.22], [2.07, -8.3, 11.55], [2.07, -5.5, 12.08], [0.0, -9.13, 13.24], [-0.0, -6.33, 13.78], [0.0, -9.06, 16.09], [0.0, -6.26, 16.62], [-0.0, -5.28, 17.78], [2.06, -7.08, 18.32], [-0.09, -5.15, 20.82], [2.01, -7.02, 21.03], [2.06, -6.05, 22.15], [0.08, -7.88, 22.99], [-2.08, -2.98, 6.98], [6.19, -9.36, 7.53], [-0.02, -3.76, 8.68], [-0.01, -0.96, 9.22], [-0.0, -3.7, 11.55], [-0.0, -0.9, 12.08], [-2.07, -4.52, 13.24], [-2.07, -1.73, 13.78], [-2.07, -4.45, 16.09], [-2.07, -1.66, 16.62], [6.21, -9.88, 17.78], [0.01, -2.47, 18.28], [6.37, -9.87, 20.93], [-0.01, -2.41, 22.09], [0.06, -1.21, 22.96], [-2.4, -3.41, 23.19], [4.13, -7.58, 6.98], [4.12, -4.75, 7.53], [6.19, -8.37, 8.68], [-0.01, -10.16, 9.22], [6.21, -8.3, 11.55], [0.0, -10.11, 12.08], [4.14, -9.13, 13.24], [4.14, -6.33, 13.78], [4.14, -9.06, 16.09], [4.14, -6.26, 16.62], [4.14, -5.28, 17.78], [6.21, -7.1, 18.34], [4.15, -5.23, 20.59], [6.27, -7.07, 21.13], [0.0, -10.62, 22.16], [4.13, -7.77, 22.84], [2.06, -2.98, 6.98], [-4.16, -4.75, 7.53], [-2.09, -8.37, 8.68], [-2.08, -5.56, 9.22], [-2.07, -8.3, 11.55], [-2.07, -5.5, 12.08], [2.07, -4.52, 13.24], [-4.14, -6.33, 13.78], [2.07, -4.45, 16.09], [-4.14, -6.26, 16.62], [-4.14, -5.28, 17.78], [-2.05, -7.05, 18.37], [-4.25, -5.33, 20.95], [-2.14, -7.09, 21.16], [-2.1, -6.17, 22.32], [2.33, -3.58, 23.27], [2.06, -12.18, 6.98], [2.05, -9.36, 7.53], [-4.16, -3.76, 8.68], [4.13, -10.16, 9.22], [-4.14, -3.7, 11.55], [4.14, -10.11, 12.08], [2.07, -13.73, 13.24], [2.07, -10.93, 13.78], [2.07, -13.66, 16.09], [2.07, -10.86, 16.62], [2.07, -9.88, 17.78], [4.15, -11.69, 18.36], [2.11, -9.84, 20.62], [4.19, -11.69, 21.14], [4.18, -10.64, 22.2], [2.07, -12.11, 23.2], [5.19, -8.26, 36.22], [-4.6, -4.83, 35.86], [3.1, -9.64, 35.86], [-0.35, -2.28, 35.35], [7.44, -9.0, 35.65], [-2.47, -3.58, 35.79], [5.21, -10.64, 34.9], [2.65, -11.78, 34.55], [6.1, -7.01, 33.98], [3.53, -8.42, 33.59], [-0.28, -0.46, 33.17], [1.25, -9.87, 32.89], [-2.31, -2.56, 32.49], [5.59, -9.2, 32.54], [-4.53, -3.79, 32.5], [3.34, -10.65, 31.88], [0.97, -12.21, 31.41], [4.25, -7.34, 31.05], [0.57, -1.68, 30.69], [6.09, -10.21, 30.23], [-1.86, -3.37, 29.62], [3.95, -12.16, 29.61], [3.67, -9.49, 29.54], [1.71, -13.39, 29.32], [1.59, -10.83, 28.79], [5.49, -8.28, 28.34], [-4.76, -5.4, 28.17], [-1.23, -1.71, 27.62], [4.23, -10.71, 27.2], [-3.85, -3.77, 26.53], [1.9, -12.78, 26.7], [1.74, -10.29, 26.35], [5.91, -9.37, 25.86], [5.77, -6.87, 25.93], [3.44, -8.5, 25.86], [-0.38, -1.34, 24.99], [-2.05, -5.96, 36.22], [2.65, -7.13, 35.86], [2.07, -2.73, 35.86], [0.69, -9.19, 35.35], [0.2, -6.69, 35.65], [4.78, -5.89, 35.79], [-2.04, -8.34, 34.9], [1.61, -4.87, 34.55], [-1.15, -4.71, 33.98], [-3.71, -6.12, 33.59], [0.76, -7.37, 33.17], [0.21, -2.97, 32.89], [-1.28, -9.47, 32.49], [-1.66, -6.9, 32.54], [2.71, -6.09, 32.5], [2.31, -3.74, 31.88], [-0.07, -5.31, 31.41], [-2.99, -5.04, 31.05], [1.61, -8.58, 30.69], [-1.06, -7.8, 30.18], [-0.37, -10.27, 30.21], [3.05, -5.15, 29.62], [-3.56, -7.23, 29.6], [0.75, -6.35, 29.31], [0.41, -3.86, 28.98], [-1.86, -5.76, 28.48], [2.61, -7.49, 28.25], [-0.87, -9.64, 27.92], [3.15, -3.62, 27.19], [3.49, -6.01, 26.43], [1.04, -5.51, 26.78], [0.7, -2.98, 26.51], [-1.33, -6.72, 26.18], [-1.46, -4.23, 26.23], [-3.72, -6.02, 25.66], [0.67, -8.11, 26.26]], "relaxed_positions_A": [[-0.01, -7.58, 6.98], [-0.02, -4.75, 7.53], [2.05, -8.37, 8.68], [2.06, -5.56, 9.22], [2.07, -8.3, 11.55], [2.07, -5.5, 12.08], [0.0, -9.13, 13.24], [0.0, -6.33, 13.78], [0.0, -9.06, 16.09], [0.0, -6.26, 16.62], [0.0, -5.28, 17.78], [2.05, -7.08, 18.3], [-0.08, -5.13, 20.78], [1.99, -7.0, 21.04], [2.06, -6.02, 22.13], [0.12, -7.89, 23.07], [-2.08, -2.98, 6.98], [6.19, -9.36, 7.53], [-0.02, -3.76, 8.68], [-0.01, -0.96, 9.22], [0.0, -3.7, 11.55], [0.0, -0.9, 12.08], [-2.07, -4.52, 13.24], [-2.07, -1.73, 13.78], [-2.07, -4.45, 16.09], [-2.07, -1.66, 16.62], [6.21, -9.88, 17.78], [-0.0, -2.47, 18.29], [6.37, -9.83, 20.82], [-0.05, -2.4, 21.96], [0.07, -1.22, 22.84], [-2.42, -3.4, 23.19], [4.13, -7.58, 6.98], [4.12, -4.75, 7.53], [6.19, -8.37, 8.68], [-0.01, -10.16, 9.22], [6.21, -8.3, 11.55], [0.0, -10.11, 12.08], [4.14, -9.13, 13.24], [4.14, -6.33, 13.78], [4.14, -9.06, 16.09], [4.14, -6.26, 16.62], [4.14, -5.28, 17.78], [6.21, -7.11, 18.31], [4.15, -5.17, 20.57], [6.28, -7.01, 21.11], [0.01, -10.56, 22.14], [4.13, -7.78, 22.71], [2.06, -2.98, 6.98], [-4.16, -4.75, 7.53], [-2.09, -8.37, 8.68], [-2.08, -5.56, 9.22], [-2.07, -8.3, 11.55], [-2.07, -5.5, 12.08], [2.07, -4.52, 13.24], [-4.14, -6.33, 13.78], [2.07, -4.45, 16.09], [-4.14, -6.26, 16.62], [-4.14, -5.28, 17.78], [-2.05, -7.06, 18.34], [-4.23, -5.29, 20.86], [-2.1, -7.06, 21.21], [-2.09, -6.09, 22.31], [2.27, -3.51, 23.18], [2.06, -12.18, 6.98], [2.05, -9.36, 7.53], [-4.16, -3.76, 8.68], [4.13, -10.16, 9.22], [-4.14, -3.7, 11.55], [4.14, -10.11, 12.08], [2.07, -13.73, 13.24], [2.07, -10.93, 13.78], [2.07, -13.66, 16.09], [2.07, -10.86, 16.62], [2.07, -9.88, 17.78], [4.14, -11.7, 18.33], [2.1, -9.79, 20.55], [4.18, -11.67, 21.13], [4.19, -10.57, 22.11], [2.12, -12.07, 23.12], [5.11, -8.42, 36.1], [-4.68, -4.99, 35.74], [3.02, -9.79, 35.74], [-0.43, -2.44, 35.23], [7.36, -9.15, 35.52], [-2.55, -3.74, 35.67], [5.12, -10.79, 34.78], [2.57, -11.93, 34.43], [6.02, -7.17, 33.85], [3.45, -8.57, 33.46], [-0.36, -0.62, 33.05], [1.17, -10.03, 32.77], [-2.39, -2.72, 32.37], [5.51, -9.36, 32.42], [-4.61, -3.94, 32.37], [3.26, -10.8, 31.75], [0.89, -12.37, 31.28], [4.17, -7.5, 30.93], [0.49, -1.83, 30.57], [6.01, -10.32, 30.09], [-1.67, -3.48, 29.93], [4.07, -12.32, 29.34], [3.66, -9.66, 29.43], [1.73, -13.5, 29.26], [1.58, -11.0, 28.75], [5.58, -8.27, 28.28], [-4.89, -5.62, 28.03], [-1.39, -1.38, 27.42], [4.05, -10.57, 27.06], [-3.74, -3.67, 26.87], [1.99, -12.76, 26.55], [1.48, -10.21, 26.34], [5.7, -9.46, 25.53], [5.75, -7.05, 25.77], [3.14, -8.43, 25.76], [-0.38, -1.31, 24.88], [-2.13, -6.11, 36.1], [2.57, -7.29, 35.74], [1.99, -2.89, 35.74], [0.61, -9.34, 35.23], [0.11, -6.85, 35.52], [4.69, -6.04, 35.67], [-2.12, -8.49, 34.78], [1.53, -5.03, 34.43], [-1.23, -4.86, 33.85], [-3.79, -6.27, 33.46], [0.68, -7.52, 33.05], [0.13, -3.12, 32.77], [-1.36, -9.62, 32.37], [-1.74, -7.06, 32.42], [2.63, -6.25, 32.37], [2.23, -3.9, 31.75], [-0.15, -5.46, 31.28], [-3.07, -5.2, 30.93], [1.53, -8.74, 30.57], [-1.11, -7.93, 30.01], [-0.4, -10.41, 30.17], [2.91, -5.05, 29.37], [-3.65, -7.29, 29.46], [0.78, -6.58, 29.19], [0.27, -4.17, 28.73], [-1.98, -5.89, 28.33], [2.91, -7.51, 28.35], [-0.92, -9.93, 27.86], [3.44, -3.6, 26.76], [3.52, -6.02, 26.16], [1.2, -5.28, 26.25], [0.9, -2.83, 26.35], [-1.15, -6.41, 25.99], [-1.37, -3.97, 26.41], [-3.56, -5.78, 25.65], [0.59, -7.86, 26.9]], "largest_force_eV_per_A": 0.04}, "notes_on_the_results": {"warnings": ["The joined cell has rearranged, moving an atom of Pt in Pt₂Ge by 1.9 Å, and another search could end elsewhere.", "Alone, the slab of Pt₂Ge has rearranged, moving an atom of Pt by 2.3 Å. Its bare levels are that slab's, and the work is measured against it.", "In the joined cell, through much of the slab of Pt₂Ge, some distances between neighbours have changed by about 0.5 Å beyond any strain, so it may no longer have the structure that is named."]}, "run_times": ["structure search with the learned potential PET-MAD and D3 (152 atoms): 237 s on 16 vCPUs (Intel Xeon).", "r²SCAN+rVV10 potentials and edges of a bulk crystal in our DFT code (4 atoms): 5 s on 16 vCPUs (AMD EPYC).", "HSE06 band edges of a bulk crystal in our DFT code (4 atoms): 6 s on 16 vCPUs (AMD EPYC).", "r²SCAN+rVV10 relaxation of a slab in our DFT code, 5 runs (72 to 152 atoms): 62 to 3,411 s each on 16 vCPUs (AMD EPYC, Intel Xeon).", "r²SCAN+rVV10 single point of a slab in our DFT code, 2 runs (152 atoms): 236 to 252 s each on 60 vCPUs (AMD EPYC).", "r²SCAN+rVV10 single point of a slab in our DFT code, 3 runs (72 to 80 atoms): 89 to 127 s each on 16 vCPUs (AMD EPYC, Intel Xeon)."]}